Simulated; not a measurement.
{"material": "P-3m1 Ta₂C(10-10) on Pmn2₁ AgCd₂GaS₄(100)", "family": "metals on semiconductors and insulators", "design": {"substrate": "AgCd2GaS4", "film": "Ta2C", "fit": 1}, "method": "One abrupt interface between two stoichiometric slabs in vacuum, at 0 K, with the film strained to the substrate. Indices are on the axes of each space group's standard setting. Each crystal was relaxed beforehand in r²SCAN+rVV10 in VASP. The learned potential PET-MAD ranked its faces and endings, and with D3 chose the arrangement, and but for magnetic metals and some other magnets set the film's thinning and inner displacements and each slab's far face, which DFT holds as they are. r²SCAN+rVV10 in our DFT code (PAW, 480 eV, dipole correction) relaxed up to 6 Å on each side of the interface, and the same atoms of each slab alone, for up to three pairs of endings. The values are those of the pair with the highest work of separation less the cost of its two cuts, which is the potential's less what the bare slabs gain in DFT. Band edges are those of the unstrained bulk crystals in HSE06, plus any spin–orbit shift from r²SCAN in VASP, lined up by the atoms' potentials in each slab's middle, and followed to the interface along any field there.", "check_against_measurements": {"summary": "The barriers were compared with published measurements on 249 pairs, whatever face was measured and with a pair's two barriers related by its measured gap, and were 0.45 eV off for electrons and 0.53 for holes (root mean square), with the largest misses on wide gaps. Their differences between two substrates under one metal beat predicting none, though for electrons only narrowly without the gaps of over 5 eV, but those between two metals on one substrate didn't: they were 0.44 eV off against 0.38, though 70% of those measured at 0.2 eV or more had the right sign. The works were compared with those of 62 pairs, mostly from liquid drops on ceramics or glass and then raised by 28% (the median by which the solid metals' calculated surface energies exceed their liquids' measured surface tensions), and were 0.76 J/m² too high on average, most of all on nitrides, SiC and diamond, and their differences were worse than predicting none (1.04 against 0.54 J/m²). The dipole is unchecked. Where two metals' barriers were calculated to differ by 0.65 eV or more, the measured difference was typically a third of that, so a ranking of metals is the calculation's, and may not hold in real contacts. The 25 electron barriers that were calculated at 0.6 eV or less, with 1.5 eV or more for holes, were 0.5 eV too low on average. About a fifth of the library was added after this comparison: most of its magnets, ordered alloys and semimetals, every crystal of over 24 atoms, and those with Pr, Nd or a noble gas. Eleven electron barriers with those metals, seven of them Cr's, were then 0.77 eV off, or 0.43 without Cr on BN, which was 2.2 eV too low. Three more were stopped unfinished.", "properties": {"electron barrier": {"bar": "missed, with an error in a change of substrate of 0.63 eV, against a bar of 0.40 and 1.31 for predicting no change", "least_change_taken_as_resolved": "0.65 eV"}, "hole barrier": {"bar": "missed, with an error in a change of substrate of 0.80 eV, against a bar of 0.40 and 1.71 for predicting no change", "least_change_taken_as_resolved": "0.8 eV"}}, "failed": {"a barrier's change between two metals on one substrate": "an error of 0.44 eV, against a bar of 0.40 and 0.38 for predicting no change", "work of separation": "an error in a change of 1.04 J/m², against a bar of 0.45 and 0.54 for predicting no change"}}, "known_limit": "Against measurements of liquid metals on crystals with a gap, this method's works of separation did worse than predicting no change. They are those of ideal, clean faces, and can be many times the measured ones, above all on diamond, SiC and nitrides.", "warnings": ["Nothing tests how far the two crystals would react in time, or whether this interface could be grown. Other faces, endings or oxygen contents can give very different values."], "caution": "Some of these results are doubtful; see the notes after them.", "substrate": {"formula": "AgCd2GaS4", "space_group": "Pmn2_1", "lattice_lengths_A": [8.135, 6.902, 6.609], "face": "(100)", "cells_in_the_ending": 1, "outer_planes_before_relaxing": "AgGaS₂, Cd₂S₂ at 2.0 Å", "on_the_relaxed_bare_face": "each element's outermost atom lies at a depth of 0.0 Å for S, 0.7 Å for Ag, 0.7 Å for Ga and 2.1 Å for Cd", "hse06_gap_eV": 2.23, "r2scan_rvv10_gap_without_spin_orbit_coupling_eV": 1.56, "spin_orbit_coupling_included": true, "bare_ionisation_energy_eV": 6.6, "bare_electron_affinity_eV": 4.37}, "film": {"formula": "Ta2C", "space_group": "P-3m1", "lattice_lengths_A": [3.103, 3.103, 4.935], "face": "(10-10)", "cells_in_the_ending": 1, "outer_planes_before_relaxing": "Ta, C at 0.9 Å, Ta at 1.8 Å, Ta at 2.7 Å", "on_the_relaxed_bare_face": "each element's outermost atom lies at a depth of 0.0 Å for Ta and 0.6 Å for C", "note": "The lattice lengths are the unstrained crystal's, and the bare levels the strained film's.", "bare_work_function_eV": 3.73}, "fit": "6 cells of Ta₂C(10-10) on 2 of AgCd₂GaS₄(100), with [1-210] along [01-1], in 91.2 Å² and 186 atoms; the film is strained by +3.4% and −3.9% in the plane and +0.4% along its normal", "values": {"electron_barrier_eV": 0.26, "hole_barrier_eV": 1.96, "work_of_separation_J_per_m2": 2.86, "shortest_distance_across_A": 2.13, "interface_dipole_eV": -0.9}, "standard_errors": {"work_of_separation_J_per_m2": 0.06, "electron_barrier_eV": 0.27, "hole_barrier_eV": 0.27, "interface_dipole_eV": 0.24, "shortest_distance_across_A": 0.13}, "definitions": {"electron_barrier_eV": "The substrate's conduction edge less the Fermi level.", "hole_barrier_eV": "The Fermi level less the substrate's valence edge.", "work_of_separation_J_per_m2": "The energy to part the interface into two relaxed slabs, with the film still strained.", "shortest_distance_across_A": "The shortest distance between an atom of the substrate and one of the film.", "interface_dipole_eV": "How far joining raises the film's levels against the substrate's, from where a common vacuum level puts them.", "standard_errors": "Rough allowances for tied endings, a field in a slab, charge in r²SCAN's bands or a semimetal's gap on the k-mesh. They aren't statistical, and leave out the method's own error."}, "search": ["the learned potential PET-MAD, with D3's dispersion, relaxed 120 placings of 6 pairs of endings, and has a work of separation of 2.89 J/m² for this one", "AgCd₂GaS₄ ends, before relaxing and in one cell of its face, in AgGaS₂, Cd₂S₂ at 2.0 Å", "Ta₂C ends, before relaxing and in one cell of its face, in Ta, C at 0.9 Å, Ta at 1.8 Å, Ta at 2.7 Å"], "other_endings": ["in the same DFT with AgCd₂GaS₄ ending in Cd₂S₂, AgGaS₂ at 2.2 Å, which ranks 0.08 J/m² behind: electron barrier 0.56 eV, hole barrier 1.66 eV, dipole −1.17 eV and work of separation 2.78 J/m², with a bare ionisation energy of 6.57 eV for AgCd₂GaS₄ and C–Cd nearest across (its joined cell's furthest atom, of Cd, moved 1.88 Å; less sure, for a rearranged joined cell and the start of a reaction or of mixing)", "in the same DFT with Ta₂C ending in Ta, Ta at 0.9 Å, C at 1.8 Å, Ta at 2.7 Å, which ranks 0.09 J/m² behind: electron barrier 0.61 eV, hole barrier 1.61 eV, dipole −0.78 eV and work of separation 2.98 J/m², with a bare work function of 4.21 eV for Ta₂C and Ta–S nearest across (its joined cell's furthest atom, of Ga, moved 1.98 Å; less sure, for a rearranged joined cell and the start of a reaction or of mixing)", "another pair of endings ties with the first, in this ranking or in the potential's alone, so its values could have come first"], "bonding": "shortest distance across 2.13 Å (C–Ga, the film's atom first); contacts within 1.17 times their covalent radii and 0.7 Å of both atoms' shortest: C–Ga 1.1 per nm² at 2.13 Å, Ta–S 8.8 per nm² at 2.40–2.62 Å, C–Ag 1.1 per nm² at 2.44 Å, Ta–Ga 4.4 per nm² at 2.65–3.14 Å, Ta–Ag 6.6 per nm² at 2.82–3.12 Å", "structure": {"cell_A": [[6.609, 6.902, 0.0], [-6.609, 6.902, 0.0], [0.0, 0.0, 50.4]], "symbols": "S Cd Cd S Ag Ga S S S Cd Cd S Ag Ga S S S Cd Cd S Ag Ga S S S Cd Cd S Ag Ga S S S Cd Cd S Ag Ga S S S Cd Cd S Ag Ga S S S Cd Cd S Ag Ga S S S Cd Cd S Ag Ga S S S Cd Cd S Ag Ga S S S Cd Cd S Ag Ga S S S Cd Cd S Ag Ga S S S Cd Cd S Ag Ga S S Ta C Ta Ta C Ta Ta C Ta Ta C Ta Ta C Ta Ta C Ta Ta C Ta Ta C Ta Ta C Ta Ta C Ta Ta C Ta Ta C Ta Ta C Ta Ta C Ta Ta C Ta Ta C Ta Ta C Ta Ta C Ta Ta C Ta Ta C Ta Ta C Ta Ta C Ta Ta C Ta Ta C Ta Ta C Ta Ta C Ta Ta C Ta Ta C Ta Ta C Ta Ta C Ta", "substrate_atoms": 96, "positions_from_the_learned_potential_A": [[2.68, 4.9, 6.82], [-3.07, 9.73, 7.75], [0.46, 4.5, 7.67], [-0.67, 9.18, 7.38], [3.23, 5.63, 9.16], [0.04, 1.25, 9.26], [-0.77, 12.91, 9.27], [-4.27, 8.11, 9.26], [-0.72, 9.16, 11.18], [0.03, 4.69, 11.28], [-3.26, 9.12, 11.34], [2.58, 4.65, 11.43], [0.01, 1.11, 13.34], [3.32, 5.69, 13.34], [-4.07, 7.83, 13.34], [-1.02, 12.58, 13.34], [2.57, 4.67, 15.23], [-3.27, 9.15, 15.35], [0.03, 4.66, 15.39], [-0.74, 9.14, 15.51], [3.31, 5.79, 17.4], [0.01, 1.21, 17.4], [-0.76, 12.88, 17.4], [-4.32, 8.13, 17.4], [-0.74, 9.14, 19.3], [0.03, 4.66, 19.42], [-3.27, 9.15, 19.46], [2.57, 4.67, 19.58], [0.01, 1.11, 21.47], [3.32, 5.69, 21.47], [-4.07, 7.83, 21.47], [-1.02, 12.58, 21.47], [2.57, 4.67, 23.37], [-3.27, 9.15, 23.48], [0.03, 4.66, 23.53], [-0.74, 9.14, 23.64], [3.44, 6.17, 25.17], [-0.02, 1.24, 25.58], [-0.7, 12.88, 25.57], [-4.35, 8.03, 25.5], [-0.73, 9.19, 27.36], [0.12, 4.53, 27.35], [-3.2, 9.38, 27.19], [2.59, 4.85, 27.2], [-0.29, 1.18, 30.13], [2.75, 5.1, 29.47], [-3.95, 9.39, 29.64], [-1.48, 11.86, 29.54], [-3.92, 4.9, 6.82], [3.54, 9.73, 7.75], [0.46, 11.41, 7.67], [-0.67, 2.27, 7.38], [-3.38, 5.63, 9.16], [0.04, 8.15, 9.26], [-0.77, 6.01, 9.27], [2.34, 8.11, 9.26], [-0.72, 2.26, 11.18], [0.03, 11.6, 11.28], [3.35, 9.12, 11.34], [-4.03, 4.65, 11.43], [0.01, 8.01, 13.34], [-3.29, 5.69, 13.34], [2.54, 7.83, 13.34], [-1.02, 5.68, 13.34], [-4.04, 4.67, 15.23], [3.33, 9.15, 15.35], [0.03, 11.56, 15.39], [-0.74, 2.24, 15.51], [-3.3, 5.79, 17.4], [0.01, 8.12, 17.4], [-0.76, 5.97, 17.4], [2.29, 8.13, 17.4], [-0.74, 2.24, 19.3], [0.03, 11.56, 19.42], [3.33, 9.15, 19.46], [-4.04, 4.67, 19.58], [0.01, 8.01, 21.47], [-3.29, 5.69, 21.47], [2.54, 7.83, 21.47], [-1.02, 5.68, 21.47], [-4.04, 4.67, 23.37], [3.33, 9.15, 23.48], [0.03, 11.56, 23.53], [-0.74, 2.24, 23.64], [-3.37, 5.66, 25.67], [0.02, 8.1, 25.52], [-0.82, 5.97, 25.51], [2.29, 8.34, 25.6], [-0.77, 2.18, 27.58], [0.16, 11.59, 27.54], [3.32, 9.61, 27.52], [-4.05, 5.02, 28.18], [-0.22, 8.44, 29.71], [-3.52, 4.57, 30.55], [2.33, 8.0, 29.34], [-0.43, 5.79, 29.5], [5.32, 7.17, 43.58], [3.35, 6.83, 42.98], [0.25, 12.24, 42.07], [4.17, 5.99, 41.03], [4.36, 8.02, 40.21], [-5.32, 6.55, 39.34], [5.21, 7.17, 38.38], [3.24, 6.87, 37.49], [0.17, 12.31, 36.61], [4.1, 6.03, 35.67], [4.33, 8.02, 34.78], [-5.37, 6.57, 33.95], [5.18, 7.25, 32.91], [3.23, 6.87, 32.1], [0.06, 12.29, 31.35], [2.01, 10.62, 43.58], [0.05, 10.28, 42.98], [3.56, 8.79, 42.07], [0.86, 9.44, 41.03], [1.06, 11.47, 40.21], [-2.02, 3.1, 39.34], [1.91, 10.62, 38.38], [-0.06, 10.32, 37.49], [3.48, 8.86, 36.61], [0.79, 9.47, 35.67], [1.01, 11.47, 34.79], [-2.08, 3.14, 33.97], [1.82, 10.65, 32.94], [-0.13, 10.33, 32.07], [3.42, 8.83, 31.32], [0.91, 2.56, 43.58], [-1.05, 2.23, 42.98], [-4.16, 7.64, 42.07], [-0.24, 1.39, 41.03], [-0.04, 3.42, 40.21], [-3.12, 8.85, 39.34], [0.81, 2.57, 38.38], [-1.16, 2.26, 37.49], [-4.23, 7.71, 36.61], [-0.31, 1.42, 35.66], [-0.08, 3.42, 34.78], [-3.17, 8.88, 33.95], [0.73, 2.62, 32.93], [-1.24, 2.34, 32.04], [-4.26, 7.74, 31.34], [-2.39, 6.02, 43.58], [-4.36, 5.68, 42.98], [-0.85, 4.19, 42.07], [-3.55, 4.84, 41.03], [-3.35, 6.87, 40.21], [0.19, 5.4, 39.34], [-2.5, 6.02, 38.38], [-4.47, 5.72, 37.49], [-0.93, 4.26, 36.61], [-3.62, 4.87, 35.67], [-3.38, 6.87, 34.79], [0.14, 5.44, 33.93], [-2.56, 6.07, 32.93], [-4.55, 5.73, 32.03], [-0.94, 4.32, 31.32], [3.11, 4.86, 43.58], [1.15, 4.53, 42.98], [-1.95, 9.94, 42.07], [1.96, 3.69, 41.03], [2.16, 5.72, 40.21], [-0.91, 11.15, 39.34], [3.01, 4.87, 38.38], [1.04, 4.56, 37.49], [-2.03, 10.01, 36.61], [1.89, 3.72, 35.67], [2.13, 5.72, 34.77], [-0.98, 11.18, 33.95], [2.97, 4.93, 32.94], [1.01, 4.57, 32.1], [-2.08, 9.98, 31.25], [-0.19, 8.32, 43.58], [-2.16, 7.98, 42.98], [1.35, 6.49, 42.07], [-1.34, 7.14, 41.03], [-1.14, 9.17, 40.21], [2.39, 7.7, 39.34], [-0.3, 8.32, 38.38], [-2.27, 8.02, 37.49], [1.28, 6.56, 36.61], [-1.41, 7.17, 35.66], [-1.18, 9.16, 34.77], [2.33, 7.74, 33.93], [-0.37, 8.38, 32.9], [-2.33, 8.03, 32.08], [1.31, 6.49, 31.21]], "relaxed_positions_A": [[2.68, 4.9, 6.82], [-3.07, 9.73, 7.75], [0.46, 4.5, 7.67], [-0.67, 9.18, 7.38], [3.23, 5.63, 9.16], [0.04, 1.25, 9.26], [-0.77, 12.91, 9.27], [-4.27, 8.11, 9.26], [-0.72, 9.16, 11.18], [0.03, 4.69, 11.28], [-3.26, 9.12, 11.34], [2.58, 4.65, 11.43], [0.01, 1.11, 13.34], [3.32, 5.69, 13.34], [-4.07, 7.83, 13.34], [-1.02, 12.58, 13.34], [2.57, 4.67, 15.23], [-3.27, 9.15, 15.35], [0.03, 4.66, 15.39], [-0.74, 9.14, 15.51], [3.31, 5.79, 17.4], [0.01, 1.21, 17.4], [-0.76, 12.88, 17.4], [-4.32, 8.13, 17.4], [-0.74, 9.14, 19.3], [0.03, 4.66, 19.42], [-3.27, 9.15, 19.46], [2.57, 4.67, 19.58], [0.01, 1.11, 21.47], [3.32, 5.69, 21.47], [-4.07, 7.83, 21.47], [-1.02, 12.58, 21.47], [2.57, 4.67, 23.37], [-3.27, 9.15, 23.48], [0.03, 4.66, 23.53], [-0.74, 9.14, 23.64], [3.42, 6.15, 25.24], [-0.02, 1.24, 25.58], [-0.72, 12.88, 25.55], [-4.35, 8.03, 25.49], [-0.71, 9.18, 27.38], [0.1, 4.53, 27.38], [-3.2, 9.39, 27.2], [2.57, 4.86, 27.26], [-0.34, 1.06, 30.1], [2.8, 5.07, 29.55], [-4.01, 9.36, 29.64], [-1.45, 11.82, 29.52], [-3.92, 4.9, 6.82], [3.54, 9.73, 7.75], [0.46, 11.41, 7.67], [-0.67, 2.27, 7.38], [-3.38, 5.63, 9.16], [0.04, 8.15, 9.26], [-0.77, 6.01, 9.27], [2.34, 8.11, 9.26], [-0.72, 2.26, 11.18], [0.03, 11.6, 11.28], [3.35, 9.12, 11.34], [-4.03, 4.65, 11.43], [0.01, 8.01, 13.34], [-3.29, 5.69, 13.34], [2.54, 7.83, 13.34], [-1.02, 5.68, 13.34], [-4.04, 4.67, 15.23], [3.33, 9.15, 15.35], [0.03, 11.56, 15.39], [-0.74, 2.24, 15.51], [-3.3, 5.79, 17.4], [0.01, 8.12, 17.4], [-0.76, 5.97, 17.4], [2.29, 8.13, 17.4], [-0.74, 2.24, 19.3], [0.03, 11.56, 19.42], [3.33, 9.15, 19.46], [-4.04, 4.67, 19.58], [0.01, 8.01, 21.47], [-3.29, 5.69, 21.47], [2.54, 7.83, 21.47], [-1.02, 5.68, 21.47], [-4.04, 4.67, 23.37], [3.33, 9.15, 23.48], [0.03, 11.56, 23.53], [-0.74, 2.24, 23.64], [-3.36, 5.65, 25.69], [0.03, 8.1, 25.53], [-0.81, 5.98, 25.5], [2.29, 8.34, 25.6], [-0.76, 2.16, 27.55], [0.19, 11.59, 27.52], [3.34, 9.6, 27.55], [-4.04, 5.02, 28.15], [-0.16, 8.51, 29.79], [-3.54, 4.56, 30.57], [2.37, 7.96, 29.34], [-0.46, 5.81, 29.51], [5.32, 7.19, 43.59], [3.35, 6.85, 42.98], [0.25, 12.27, 42.08], [4.17, 6.02, 41.04], [4.36, 8.04, 40.22], [-5.32, 6.58, 39.34], [5.21, 7.19, 38.39], [3.24, 6.89, 37.5], [0.17, 12.34, 36.61], [4.11, 6.05, 35.67], [4.32, 8.03, 34.79], [-5.38, 6.56, 33.96], [5.2, 7.24, 32.93], [3.22, 6.86, 32.11], [0.05, 12.28, 31.36], [2.01, 10.64, 43.59], [0.05, 10.3, 42.98], [3.56, 8.82, 42.08], [0.86, 9.47, 41.04], [1.06, 11.49, 40.22], [-2.02, 3.12, 39.34], [1.91, 10.65, 38.39], [-0.06, 10.34, 37.5], [3.48, 8.88, 36.61], [0.79, 9.49, 35.67], [1.01, 11.47, 34.81], [-2.08, 3.14, 33.95], [1.81, 10.63, 32.97], [-0.13, 10.31, 32.07], [3.4, 8.85, 31.34], [0.91, 2.59, 43.59], [-1.05, 2.25, 42.98], [-4.16, 7.67, 42.08], [-0.24, 1.41, 41.04], [-0.04, 3.44, 40.22], [-3.12, 8.88, 39.34], [0.81, 2.59, 38.39], [-1.16, 2.29, 37.5], [-4.23, 7.73, 36.61], [-0.3, 1.44, 35.68], [-0.08, 3.43, 34.79], [-3.18, 8.89, 33.94], [0.74, 2.61, 32.97], [-1.22, 2.29, 32.02], [-4.32, 7.73, 31.36], [-2.39, 6.04, 43.59], [-4.36, 5.7, 42.98], [-0.85, 4.22, 42.08], [-3.54, 4.87, 41.04], [-3.35, 6.89, 40.22], [0.19, 5.43, 39.34], [-2.5, 6.04, 38.39], [-4.47, 5.74, 37.5], [-0.93, 4.28, 36.61], [-3.61, 4.89, 35.68], [-3.39, 6.88, 34.8], [0.12, 5.46, 33.94], [-2.57, 6.05, 32.93], [-4.56, 5.7, 32.05], [-0.95, 4.29, 31.33], [3.11, 4.89, 43.59], [1.15, 4.55, 42.98], [-1.95, 9.97, 42.08], [1.96, 3.71, 41.04], [2.16, 5.74, 40.22], [-0.91, 11.18, 39.34], [3.01, 4.89, 38.39], [1.04, 4.59, 37.5], [-2.03, 10.04, 36.61], [1.89, 3.74, 35.68], [2.12, 5.73, 34.79], [-0.99, 11.17, 33.95], [2.97, 4.91, 32.97], [1.01, 4.56, 32.12], [-2.1, 9.97, 31.24], [-0.19, 8.34, 43.59], [-2.16, 8.0, 42.98], [1.35, 6.52, 42.08], [-1.34, 7.17, 41.04], [-1.14, 9.19, 40.22], [2.39, 7.73, 39.34], [-0.3, 8.34, 38.39], [-2.26, 8.04, 37.5], [1.28, 6.58, 36.61], [-1.41, 7.19, 35.67], [-1.19, 9.16, 34.78], [2.32, 7.74, 33.93], [-0.36, 8.35, 32.9], [-2.35, 8.0, 32.07], [1.28, 6.48, 31.21]], "largest_force_eV_per_A": 0.034}, "notes_on_the_results": {"warnings": ["The Fermi level has reached r²SCAN's own conduction band, whose carriers hold it back, so the barriers are less sure. The edges are read just behind the relaxed atoms.", "The joined cell has rearranged, moving an atom of S in AgCd₂GaS₄ by 1.5 Å, and another search could end elsewhere.", "The crystals have begun to react or mix, and the values include that. These atoms have lost at least half of their shortest bonds to their own crystal, and are bonded to the other: 1 Ga of AgCd₂GaS₄ (from S to C)."]}, "run_times": ["structure search with the learned potential PET-MAD and D3 (186 atoms): 554 s on 16 vCPUs (Intel Xeon).", "r²SCAN+rVV10 potentials and edges of a bulk crystal in our DFT code (16 atoms): 10 s on 16 vCPUs (AMD EPYC).", "HSE06 band edges of a bulk crystal in our DFT code (16 atoms): 14 s on 16 vCPUs (AMD EPYC).", "r²SCAN+rVV10 relaxation of a slab in our DFT code, 7 runs (90 to 186 atoms): 48 to 935 s each on 16 vCPUs (AMD EPYC).", "r²SCAN+rVV10 single point of a slab in our DFT code, 3 runs (186 atoms): 354 to 957 s each on 60 vCPUs (AMD EPYC, Intel Xeon).", "r²SCAN+rVV10 single point of a slab in our DFT code, 4 runs (90 to 96 atoms): 47 to 160 s each on 16 vCPUs (AMD EPYC)."]}